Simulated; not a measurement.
{"formula": "Gd6SeO12", "space_group": "R-3", "property": "magnetic ordering temperature, exchange couplings and magnons", "method": {"name": "r²SCAN fit to collinear orders' energies, with a classical Monte Carlo", "program": "The DFT code and UppASD 6.0.2", "known_error": "Our tests had too few crystals with such spins to give its error."}, "notes": ["The couplings are from the energies of collinear orders, with the relaxed crystal held. 13 runs were made, in cells of up to 38 atoms. The k-meshes have 24 to 54 points.", "The magnons are from linear spin-wave theory without anisotropy.", "The Curie–Weiss temperature is much rougher than an ordering temperature, and can have the wrong sign where couplings compete.", "A coupling's neighbours are the number of such pairs that an atom of its first site has, on average.", "With the same couplings, quantum spins S would have mean-field and Curie–Weiss temperatures (S + 1)/S times as large as these classical ones.", "The model leaves out the spins' dipolar energy, which matters where they order at a few kelvin.", "The remaining notes are on the crystal's structure and ground state.", "The gap in r²SCAN is typically 20 to 30% too narrow, by our tests.", "r²SCAN can choose the wrong magnetic order, or give one to a crystal that really has none."], "caution": "Some of these results are doubtful; see the notes after them.", "values": {"neel_temperature_K": 4.3, "mean_field_temperature_K": 11, "curie_weiss_temperature_K": -29, "model_keeps_the_order": true, "magnon_bandwidth_meV": 1.0, "fastest_magnon_speed_km_per_s": 0.36, "slowest_magnon_speed_km_per_s": 0.13, "mean_spins_with_what_they_induce_μB": {"Gd": 7.0}, "chief_couplings": [{"pair": "Gd–Gd", "distance_Å": 3.6, "neighbours": 2, "spins": "opposed", "J_meV": -1.03}, {"pair": "Gd–Gd", "distance_Å": 3.6, "neighbours": 2, "spins": "opposed", "J_meV": -0.83}, {"pair": "Gd–Gd", "distance_Å": 3.64, "neighbours": 2, "spins": "parallel", "J_meV": -0.7}, {"pair": "Gd–Gd", "distance_Å": 3.66, "neighbours": 1, "spins": "opposed", "J_meV": -1.25}, {"pair": "Gd–Gd", "distance_Å": 4.02, "neighbours": 2, "spins": "parallel", "J_meV": -0.46}, {"pair": "Gd–Gd", "distance_Å": 4.08, "neighbours": 1, "spins": "opposed", "J_meV": -0.17}, {"pair": "Gd–Gd", "distance_Å": 5.38, "neighbours": 2, "spins": "parallel", "J_meV": 0.02}]}, "structure": {"cell": {"a": 9.813, "c": 9.425}, "sites": [["Gd", "18f", 0.0467, 0.2562, 0.6465], ["Se", "3a", 0, 0, 0], ["O", "18f", 0.0356, 0.2272, 0.4042], ["O", "18f", 0.0429, 0.1747, 0.8934]], "relaxed_in": "r²SCAN", "starting_structure": "a guess, made by putting other elements into another crystal's structure, and relaxing or resizing it with learned potentials"}, "ground_state": {"method": "r²SCAN", "program": "dft", "energy_above_hull_meV_per_atom": 21, "magnetic_order": "antiferromagnetic"}, "notes_on_the_results": {"notes": ["They are fitted to E = −Σ J e·e over pairs of unit vectors, so a positive J favours parallel spins. There are 7 couplings, out to 5.4 Å, which take in those of longer bonds. The fit misses the energies by 0.02 meV per spin, where those energies span 5.2 meV per spin.", "All of one atom's couplings add up to: Gd +2.87 meV. In such a sum each counts as positive where it favours this order. In the model, parallel spins lie 5.1 meV per spin above this order, with the structure held.", "In the model this order is stable against every small turn, so no spiral, canting or other order lies lower.", "Couplings that oppose this order cancel 45% of those that favour it. The Monte Carlo's figure is sensitive to errors in that share."]}, "run_times": {"this_property": ["r²SCAN single point, 2 runs (19 atoms, 54 k-points, spin-polarised): 34 to 47 s each on 4 vCPUs (Intel Xeon).", "r²SCAN single point, 11 runs (spin-polarised): from 6 s to 40 s (both of those: 38 atoms, 3×3×3 k-mesh) on 16 vCPUs, summing to 3.3 min.", "UppASD, classical Heisenberg Monte Carlo temperature scan with the model's ground state and spin waves (6 spins and 36 couplings per cell, supercells of some thousands of spins): 16 s on 16 vCPUs (Intel Xeon).", "Together these used 63 vCPU-minutes."]}}